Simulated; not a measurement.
{"film": "amorphous Ga₂O₃", "defect": "a doubly ionised oxygen vacancy", "series": "Oxygen vacancies in whole cells of amorphous In–Ga–Zn oxides, from film to film", "method": "Plane-wave PAW DFT in our DFT code, at the one k-point (¼, ¼, ¼) and at the film's own fixed lattice. r²SCAN found the structures, with the middle of a smooth cutoff at 330 eV in the searches and then at 540 eV. HSE06, DD-PBE0 and HISS are single points at those structures, at 510 eV. DD-PBE0 has 1/ε∞ = 0.307 of exact exchange, by the film's calculated ε∞, and HISS is a double range-separated hybrid. An even number of electrons was relaxed without spin, and then tested for a lower magnetic state in r²SCAN, but not in the hybrids. \"HSE06, relaxed\" has each structure converged again in HSE06. The search alone was at the k-point (½, ½, ½). A site is named by the metals about its O in the perfect film. A vacancy's site is the O's place that is left over when all O are matched to those by the least movement. The vacancy was relaxed at every O, and again with each near O halfway into it. Further starts came from a learned potential, which relaxed nine hard shakes at every O, and annealed the 16 lowest sites for 16 ps at up to 900 K. The neutral vacancy was relaxed at every O and about the lowest ionised forms, with metals drawn together, but had no anneal of its own, which may raise the level. A neutral form counts only if it keeps its electrons, though one that gives them to the conduction band may lie lower. A minimum or a hop wasn't kept if its atoms that move over 0.5 Å (16 or more, for a neutral form) form a chain across the cell, and so join their own images. A glass can relax for good when it's disturbed. So at low or limiting minima the defect was undone and the film relaxed, and any gain of over 0.05 eV was added back there, and at each minimum that is nearer to that film than to the first. That test can miss a gain, so a low site may still owe some of its depth to one. It can also find a gain that a form hadn't taken, which puts that form too high. A vacancy's O was put back in its own place and in other holes, 24 of them for the lowest sites. Hops between those minima were then tried in rounds, the likeliest to carry the flow first, by nudged elastic bands, and each saddle was converged and relaxed down both sides. It gets the lesser of their gains, and lies no lower than either. A converged elastic band also joins its own ends, at its top, and a low one that failed to was run longer, with twice the images. A band can step over a narrow saddle or a gain, or pass through a minimum or a hop that spans the cell, and so may join its ends too low. A minimum's chain across the cell was counted from the first film. But once the search had ended, up to two refused minima of charge +2 were tested further, if they lay over 0.05 eV under the lowest and had no chain as counted from a film that had relaxed for good. Each was kept if it stayed that low after more tests for a gain, and also after allowing for its change against plain vacancies in a cell four times as large. A gain that those tests found was also added back at any kept minimum that is nearer to its film than to every earlier one. The long-range barrier is the top of the lowest way that was found from a site to its own periodic image, over the cell's lowest site, without the zero-point energy. The diffusivity D is that of one defect in equilibrium on the whole periodic network, as the mean of three axes. The search aims at the lowest way in any direction, so D is often that of one channel, which repeats from cell to cell. Rates are from harmonic transition-state theory with quantum modes and no thermal expansion, times Skodje and Truhlar's tunnelling factor for a parabolic barrier. A prefactor is one saddle's rate divided by exp(−barrier/kT), so it includes the zero-point energy, which the barrier leaves out. Every method's rate has r²SCAN's prefactor, in which any other mode within 15 cm⁻¹ of zero counts as 15. The modes are the whole cell's, at the search's settings. A site's share of the time includes its vibrations' free energy, and a rate from the lowest site counts only for that site's share. Only the sites and saddles that matter most were converged at 540 eV, and have their own hybrids and modes. The rest keep the search's energies, moved as those moved on average, though a hybrid can reorder them by a few tenths of an eV. A linear fit of ours, of the hybrids' energies to interatomic distances, then picked any further minima of charge +2 that a hybrid might put under the lowest, and up to three of those were converged too. One was passed over if it lay in another relaxed film, or if its own or a neighbour's undoing showed a gain in r²SCAN, or by that fit one of over half its depth in a hybrid. No value is the fit's. It also picked saddles to converge, where their assumed heights made a hybrid's way across seem too low or too high. A step's free energy is never taken as lower than that of either end. Where unconverged minima more than halved D in that way, the weightiest were converged too. A missed hop would make D too low, and a missed deeper site too high. A real film also has rarer and deeper sites than one cell, and other defects that trap, so fewer defects should move more slowly there. A formation energy has the Fermi level at the same method's conduction edge, with the atoms at rest, counts O from ½O₂ and H from ½H₂, and has Kumagai and Oba's correction for a charge's images, as the mean over the cell's converged structures at that charge. The level is the Fermi level at which the lowest forms that were found at the two charges tie, wherever they lie in the cell. It's counted from that edge, so one in the gap is negative. D is the vacancy's, as the net flow of O that it carries, and not a tracer's. D at the edge is for the Fermi level at the conduction edge, if the ionised vacancy freely becomes the cell's lowest neutral one, which is assumed not to move. That one's hops would raise it, and a lower neutral form would lower it. It leaves out the charge +1, and the change in vibrations between those two. In, Ga and Zn count as bonded to O within 2.65, 2.35 and 2.5 Å, and to H within 2.45, 2.2 and 2.25. A bond to O is broken or made if it passes that by 0.15 Å on both sides.", "film's_making": "The film is modelled by 8 cubic, periodic and stoichiometric cells of 180 atoms, with no surface and no hydrogen of their own. A learned potential cooled each from a melt, at 10 K/ps from 1,900 to 700 K, at no pressure. r²SCAN relaxed the cells to zero pressure, though a cube keeps a shear stress of about 1 GPa, and aged them: it put a vacancy (neutral, and +2) or a proton at each O, or a hydride beside each metal atom, relaxed, undid that and relaxed again, and kept any form that was over 0.04 eV lower with no O–O or metal–metal bond. A wider search can still find lower ones. A sputtered or ALD film isn't made so, and its structure may differ.", "known_errors": "An ionised vacancy's change fills much of so small a cell, so one cell's figures are rough. In six cells of different compositions, r²SCAN's search went on with more starts at every O, about 65% more hops and a longer anneal at 1,000 K. That found a lower way across in three, by 0.10 to 0.32 eV, and moved the barrier by 0.13 eV (root mean square; 9%) and D at 300 °C by 0.9 of a decade. In 12 cells the lowest site and the two weightiest saddles were converged again in a cell eight times as large, in r²SCAN at the lower cutoff and with no new search. The heights of 19 saddles moved by 0.27 eV (root mean square; 19% of the mean barrier), and by up to 0.8, while 5 didn't converge. None of those cells was of lowered density. A minimum that is nearer to several relaxed films than to the first takes the greatest of their gains, which may be too much. At the search's own sites every method takes r²SCAN's gain, which the lowest has in about a third of the cells. Some of a site's depth in a hybrid may be a gain of the film's that r²SCAN lacks. The remaining tests were of single hops in such films. At the full cutoff and with opposite finite differences, 12 hops' r²SCAN prefactors moved by 0.08 of a decade (root mean square; 20%), but the harmonic approximation itself wasn't tested. At the same structures, 31 r²SCAN barriers differed in VASP by 0.05 eV (root mean square; 6%). Against the RPA at the same structures, 36 barriers of defects with H were on average 12% lower in r²SCAN, and 7 to 8% in HSE06 and DD-PBE0, while HISS's scattered by 12%. For 24 of bare vacancies, the root mean square difference was 5% in HSE06 and DD-PBE0, 10% in r²SCAN and 14% in HISS.", "lab_check": "We found no measured barrier or rate that is known to be this defect's, so these values are unchecked. Models of films' anneals and transistors' drift that were built on like calculations have missed their tests against measurements.", "cell": {"name": "cell 7", "atoms": "Ga72 O108", "side_Å": 12.8, "film's_density_g/cm³": 5.26, "defects_per_cm³": "5e+20"}, "search": "874 relaxations and 675 tried hops gave 665 minima and 399 saddles that were kept. Of those, 6 sites and 2 tops were converged at 540 eV and kept, which in r²SCAN at 300 °C have 96% of the defect's time and 98% of the resistance. The main ones are given.", "lowest_sites": [{"site": "O 149 (Ga3)", "film's_change": {"furthest_move": "O by 1.39 Å", "move_over_0.5_Å": "10 O and 6 Ga", "bonds_broken": "9 Ga–O", "bonds_made": "8 Ga–O"}, "over_the_lowest_eV": {"r²SCAN": 0.0, "HSE06": 0.16, "DD-PBE0": 0.29, "HISS": 0.5, "HSE06, relaxed": 0.14}, "share_of_the_defect's_time_in_r²SCAN": {"100 °C": "94%", "400 °C": "66%"}}, {"site": "O 149 (Ga3)", "film's_change": {"furthest_move": "O by 1.98 Å", "move_over_0.5_Å": "9 O and 4 Ga", "bonds_broken": "7 Ga–O", "bonds_made": "8 Ga–O"}, "over_the_lowest_eV": {"r²SCAN": 0.03, "HSE06": 0.0, "DD-PBE0": 0.0, "HISS": 0.0, "HSE06, relaxed": 0.0}, "share_of_the_defect's_time_in_r²SCAN": {"100 °C": "1%", "400 °C": "3%"}, "notes": ["Here or in a minimum beside it the film itself has relaxed for good, for which 0.48 eV, from the search, was added to every method's energy."]}], "lowest_way_across_in_r²SCAN": {"steps": 9, "sites": "O 90 (Ga3), O 86 (Ga3), O 99 (Ga3), O 86 (Ga3), O 72 (Ga3), O 90 (Ga3)"}, "limiting_steps": [{"step": "O moves into the vacancy", "top": "a saddle", "sites": ["Ga3", "Ga3"], "O_moves_Å": 1.35, "film's_change": {"furthest_move": "O by 2.18 Å", "move_over_0.5_Å": "5 O and 5 Ga", "bonds_broken": "8 Ga–O", "bonds_made": "5 Ga–O"}, "imaginary_wavenumber_cm⁻¹": 132, "over_the_lowest_site_eV": {"r²SCAN": 1.51}, "prefactor_from_r²SCAN's_lowest_site_THz": {"100 °C": 15.0, "200 °C": 18.0, "300 °C": 20.0, "400 °C": 21.0}, "share_of_the_network's_resistance_in_r²SCAN": {"100 °C": "100%", "400 °C": "95%"}, "sets_the_barrier_in": ["r²SCAN", "HSE06", "DD-PBE0", "HSE06, relaxed"]}, {"step": "O moves into the vacancy", "top": "a saddle", "sites": ["Ga3", "Ga3"], "O_moves_Å": 2.1, "film's_change": {"furthest_move": "O by 2.10 Å", "move_over_0.5_Å": "4 O and 2 Ga", "bonds_broken": "6 Ga–O", "bonds_made": "4 Ga–O"}, "moving_O's_metals": "Ga at 1.80 Å (4 O), Ga at 1.98 Å (6 O)", "imaginary_wavenumber_cm⁻¹": 181, "over_the_lowest_site_eV": {"r²SCAN": 1.78, "HSE06": 1.83, "DD-PBE0": 1.89, "HSE06, relaxed": 1.83}, "prefactor_from_r²SCAN's_lowest_site_THz": {"100 °C": 1.5, "200 °C": 2.2, "300 °C": 2.7, "400 °C": 3.0}, "share_of_the_network's_resistance_in_r²SCAN": {"100 °C": "0%", "400 °C": "0%"}, "sets_the_barrier_in": ["HISS"]}], "long-range_barrier_eV": {"r²SCAN": 1.51}, "its_range_across_methods": {"eV": 0.57, "percent_of_their_mean": 33}, "that_barrier_plus_the_lowest_site's_formation_energy_eV": {"r²SCAN": 4.37, "HSE06": 4.74, "DD-PBE0": 5.95, "HISS": 6.06, "HSE06, relaxed": 4.78}, "plainly_relaxed_vacancies_over_the_lowest_site_in_r²SCAN_eV": {"least": 0.27, "median": 1.94}, "level_(+2/0)_between_the_lowest_forms,_from_the_conduction_edge_eV": {"r²SCAN": -0.03, "HSE06": -0.23, "DD-PBE0": -0.73, "HISS": -0.52, "HSE06, relaxed": -0.26}, "diffusivity": {"100 °C": {"log10_of_D_in_cm²/s": {"r²SCAN": -21.5, "HSE06": -21.9, "DD-PBE0": -23.5, "HISS": -27.8, "HSE06, relaxed": -21.9}, "range_in_decades": 6.4, "log10_of_D_at_the_edge": {"r²SCAN": -22.3, "HSE06": -27.9, "DD-PBE0": -43.0, "HISS": -41.5, "HSE06, relaxed": -28.5}}, "200 °C": {"log10_of_D_in_cm²/s": {"r²SCAN": -17.1, "HSE06": -17.5, "DD-PBE0": -18.7, "HISS": -22.1, "HSE06, relaxed": -17.4}, "range_in_decades": 4.9, "log10_of_D_at_the_edge": {"r²SCAN": -17.8, "HSE06": -22.0, "DD-PBE0": -33.9, "HISS": -32.8, "HSE06, relaxed": -22.5}}, "300 °C": {"log10_of_D_in_cm²/s": {"r²SCAN": -14.3, "HSE06": -14.6, "DD-PBE0": -15.5, "HISS": -18.3, "HSE06, relaxed": -14.6}, "range_in_decades": 3.9}, "400 °C": {"log10_of_D_in_cm²/s": {"r²SCAN": -12.4, "HSE06": -12.6, "DD-PBE0": -13.3, "HISS": -15.6, "HSE06, relaxed": -12.6}, "range_in_decades": 3.2, "log10_of_D_at_the_edge": {"r²SCAN": -12.9, "HSE06": -15.5, "DD-PBE0": -23.9, "HISS": -23.0, "HSE06, relaxed": -15.8}}}, "Arrhenius_fit_of_D": {"activation_energy_eV": {"r²SCAN": 1.5}, "log10_of_D0_in_cm²/s": {"r²SCAN": -1.1, "HSE06": -1.0, "DD-PBE0": -0.7, "HISS": -0.5, "HSE06, relaxed": -1.1}}, "notes": ["The defect was undone at 40 minima of charge +2, and gains of up to 1.43 eV were added back at 109 of all 665. Without that, r²SCAN's barrier in the search would be 2.31 eV and not 1.51.", "In the search's r²SCAN a refused minimum lay 0.14 eV (9% of the long-range barrier) under the lowest site, in a film that had relaxed for good, with the gain that was then known added back. It wasn't kept, as its own or a neighbouring minimum's test found a still lower film, though it may not have taken all that gain."], "run_times": ["rough r²SCAN relaxations of a search, in our DFT code (180 atoms): 30 s on 8 vCPUs (AMD EPYC).", "rough r²SCAN searches for saddles, from guesses or nudged elastic bands, with their descents, in our DFT code, 225 runs (179 atoms): 32 to 159 s each on one H200.", "rough r²SCAN relaxations of a search, in our DFT code, 195 runs (180 atoms): 7 to 42 s each on one H200.", "rough r²SCAN nudged elastic bands with twice the images, and their saddles and descents, in our DFT code, 5 runs (179 atoms): 44 to 87 s each on one H200.", "rough r²SCAN relaxations of a search, in our DFT code, 16 runs (180 atoms): 83 to 1,306 s each on 4 vCPUs (AMD EPYC, Intel Xeon).", "r²SCAN relaxation and single point, in our DFT code, 6 runs (179 atoms): 11 to 17 s each on one H200.", "single points in HSE06, DD-PBE0, HISS, with the search for lower states, in our DFT code, 8 runs (179 atoms): 38 to 50 s each on one H200.", "HSE06 relaxation and single point, in our DFT code, 6 runs (179 atoms): 19 to 29 s each on one H200.", "the whole cell's rough r²SCAN force constants, by finite differences, in our DFT code, 8 runs (179 atoms): 108 to 138 s each on one H200.", "r²SCAN saddle search and single point, in our DFT code, 2 runs (179 atoms): 16 s each on one H200.", "HSE06 saddle search and single point, in our DFT code, 2 runs (179 atoms): 29 to 31 s each on one H200.", "the molecule O₂ in each method, in our DFT code (2 atoms): 46 s on one H200."]}